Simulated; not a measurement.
{"film": "amorphous In–W oxide (In:W = 5:1)", "defect": "one H in an oxygen vacancy", "series": "Single H atoms in oxygen vacancies in amorphous In–W oxide (In:W = 5:1), from site to site", "method": "Plane-wave PAW DFT in our DFT code, at the one k-point (¼, ¼, ¼) and at the film's own fixed lattice. r²SCAN found the structures, with the middle of a smooth cutoff at 330 eV in the searches and then at 540 eV. HSE06, DD-PBE0 and HISS are single points at those structures, at 510 eV. DD-PBE0 has 1/ε∞ = 0.258 of exact exchange, by the film's calculated ε∞, and HISS is a double range-separated hybrid. An even number of electrons was relaxed without spin, and then tested for a lower magnetic state in r²SCAN, but in the hybrids' single points only at saddles with a narrow gap, and where W has about a fifth or more of r²SCAN's highest filled level. \"HSE06, relaxed\" is no single point, but has each structure converged again in HSE06. At each charge DFT relaxed starting structures about the site, and for a full shell that stayed there a learned potential proposed more. The lowest form at the site was taken, which needn't be the lowest in the cell. Where hops were searched, it then settled, step by step, into any lower minimum that it reaches with its electrons kept, either over less than 0.2 eV or, if that minimum is no hop away, by a way no higher than its lowest hop. Values are for the settled form unless they say otherwise. No search was made for single electrons on one or two W ions, which r²SCAN may not hold. Only forms with the H on metal were searched, and a hydroxyl beside trapped electrons may lie lower, as one did by 1.1 eV in r²SCAN in a cell of amorphous SnO₂. Further electrons count as the defect's if a metal within 4.2 Å of the H has a good share of them, so their trap may be a new bond beside it. Some starts at −1 moved metals, an O or the H by 1 to 3 Å to make room for one, and how fast such a form arises is unknown. The learned potential followed up only the first round of those starts, and only where that gave a new or lower form. A hop moves an O or H by over 1.5 Å to another site, or changes what an H is bonded to. It keeps any trapped electrons at every minimum and saddle on its way, and in r²SCAN has a barrier back of at least 0.15 eV. Its barrier is r²SCAN's highest saddle over the start, with no zero-point energy or correction for images. Where it has several, those within 0.1 eV of that one were tested too, and some lower ones, as where its prefactor is large. Its rate adds the waiting time over any of them that lengthens the wait by a quarter or more in some method. An untested one may still be the slowest. A rate is along that one way, and counts no time in any minimum but the start. A hop's end may fall further. A single hop may be undone, so these aren't the activation energies of diffusion. Climbing-image nudged elastic bands (NEBs) ran towards the likeliest neighbouring minima. A saddle was sought at each hump, and any that converged was relaxed down both sides, until saddles, or NEBs with no hump, joined the two ends, or a few rounds had run. The lowest hops found are given, with each sort of end in turn. Rates are from harmonic transition-state theory with quantum modes and no thermal expansion, times Skodje and Truhlar's tunnelling factor for a parabolic barrier. A prefactor is one saddle's rate divided by exp(−barrier/kT), so it includes the zero-point energy, which the barrier leaves out. Every method's rate has r²SCAN's prefactor, in which any other mode within 15 cm⁻¹ of zero counts as 15. The modes are the whole cell's, at the lower cutoff. Structures and charges are r²SCAN's. A metal counts as bonded to O and to H within 2.65 and 2.45 Å for In and 2.55 and 2.25 Å for W. A bond to O is broken or made if it passes that by 0.15 Å on both sides. Coordinates are in Å from the O, the vacant site, the H or the middle of two H.", "film's_making": "The film is modelled by 6 cubic and periodic cells of 165 atoms, with no surface and no hydrogen of their own. They're fully oxidised (In at +3, W at +6), so no cation dopes them, and they have no carriers. A learned potential cooled each from a melt, at 30 K/ps from 1,900 to 700 K, at no pressure. Its cations began mixed at random, and cells so small can't show whether they would separate. r²SCAN relaxed the cells to zero pressure, though a cube keeps a shear stress, mostly of 1 to 2 GPa, and aged them: it put a vacancy (neutral, and +2) or a proton at each O, or a hydride beside each metal atom, relaxed, undid that and relaxed again, and kept forms that were over 0.04 eV lower with no O–O or metal–metal bond. A wider search can still find lower ones. A sputtered or ALD film isn't made so, and its structure may differ.", "known_errors": "A random sample of defects was repeated, across some tens of amorphous oxides of In or Sn with various other cations. At the same structures, 55 r²SCAN barriers differed in VASP by 0.04 eV (root mean square; 5% of their mean). Against the RPA at the same structures, 227 barriers differed by 14% of their mean in r²SCAN, 8% in HSE06, 7% in DD-PBE0 and 18% in HISS (root mean squares). On average r²SCAN's were 7% lower, and HISS's 7% higher. The following tests are of the same methods in amorphous In–Ga–Zn oxides, and not in this film. At 34 sites r²SCAN's search was repeated with twice the effort and another seed. Of their 50 lowest barriers, 37 stayed within 0.05 eV. The rest moved by a median of 24%, and three several-fold, mostly as the defect began in another form. At the full cutoff and with opposite finite differences, 12 hops' r²SCAN prefactors moved by 0.08 of a decade (root mean square; 20%), but the harmonic approximation itself wasn't tested. Converged again in cells eight times as large, in r²SCAN at the lower cutoff, 61 barriers moved by 0.10 eV (root mean square; 12% of their mean), and most where the defect rearranges the film widely. Nine more had saddles whose filled level lay over r²SCAN's conduction edge or within 0.3 eV of it, and at least four of those ionised. Even with their electrons kept at the defect, the nine fell by 25% on average (17% in HSE06 at those structures), and two by over 75%.", "lab_check": "Nothing that this method gives for defects in this film has been checked against measurements. Against six measured amorphous oxides with Sn or Mg, HSE06's gaps were on average 31% too narrow, and HISS's and DD-PBE0's 12 and 15% off (root mean squares). What follows is of the same method in oxides of In, Ga and Zn alone. We found no measured barrier or rate that is known to be this defect's, so these values are unchecked. Models of films' anneals and transistors' drift that were built on like calculations have missed their tests against measurements.", "cell": {"atoms": "In50 W10 O105", "side_Å": 13.13, "film's_density_g/cm³": 6.73}, "site": "cell 3, site 64 (In3), an O that was chosen at random, apart from its cell's others", "charges": [{"charge": "+1", "start": {"vacant_O_site_in_the_perfect_film": {"its_metals_(and_how_many_O_each_has)": "In at 2.04 Å (5 O), In at 2.06 Å (6 O), In at 2.08 Å (6 O)", "Bader_charge_e": -1.28, "electron's_potential_energy_over_the_mean_at_O_eV": 0.47}, "hydrogen_is": "H on metal", "hydrogen": [{"nearest_O_Å": 2.628, "its_metals": "In at 1.88 Å (4 O), In at 2.03 Å (5 O), In at 2.33 Å (5 O)", "Bader_charge_e": -0.47}]}, "search": "36 relaxations at neighbouring places, 24 NEBs and 32 saddles", "hops": [{"hop": "from H on metal to a hydroxyl", "saddles_on_the_way": 1, "H_moves_Å": [2.57], "film's_change": {"furthest_move": "O by 0.57 Å", "move_over_0.5_Å": "2 O", "bonds_broken": "3 In–O", "bonds_made": "4 In–O"}, "saddle": {"its_unstable_mode_moves_most": "H", "hydrogen": [{"nearest_O_Å": 1.45, "next_O_Å": 2.81, "between_those_O_Å": 3.53, "nearest_O's_metals": "In at 2.14 Å (5 O), In at 2.15 Å (6 O), In at 2.19 Å (6 O)", "its_metals": "In at 1.94 Å (4 O), In at 2.23 Å (5 O)", "Bader_charge_e": -0.09}], "atoms_within_3.5_Å_of_the_moving_H_xyz": "H 0.00 0.00 0.00; O -0.96 0.81 -0.73; In -0.03 -0.52 1.87; In -1.40 -1.21 -1.25; In 2.16 -1.66 -0.39; O 0.98 1.54 2.14; O -1.70 0.66 2.21; O 2.89 0.34 -0.42; In -2.74 1.18 0.42; In 2.25 2.05 0.42; O -2.84 -1.20 0.34; O 1.27 -1.51 -2.41; O 0.74 3.15 -0.35; In -0.56 2.64 -1.86; O -1.04 -2.55 1.99", "imaginary_wavenumber_cm⁻¹": 1270}, "end": {"hydrogen_is": "a hydroxyl", "hydrogen": [{"nearest_O_Å": 0.977, "next_O_Å": 2.0, "between_those_O_Å": 2.67, "nearest_O's_metals": "In at 2.16 Å (7 O), In at 2.23 Å (6 O), In at 2.29 Å (4 O)", "Bader_charge_e": 0.58}], "trapped_electrons": {"of_the_highest_filled_level": "In with 4 O has 16% (and gains 0.57 e), In with 4 O has 12% (and gains 0.42 e), In with 5 O has 8% (and gains 0.28 e)", "closest_of_those_metals": "In–In at 2.98 Å, against 3.46 in the perfect film"}}, "end_over_the_start_eV": {"r²SCAN": -0.31, "HSE06": -0.26, "DD-PBE0": -0.25, "HISS": -0.01, "HSE06, relaxed": -0.29}, "barrier_eV": {"r²SCAN": 1.09, "HSE06": 1.12, "DD-PBE0": 1.14, "HISS": 1.36, "HSE06, relaxed": 1.11}, "barrier's_range_across_methods": {"eV": 0.28, "percent_of_their_mean": 24}, "zero-point_change_eV": -0.06, "rates": {"100 °C": {"prefactor_THz": 300.0, "log10_of_the_rate_per_second": {"r²SCAN": -0.2, "HSE06": -0.7, "DD-PBE0": -0.9, "HISS": -3.9, "HSE06, relaxed": -0.5}, "range_in_decades": 3.7, "H's_rate_over_D's": 3.5}, "250 °C": {"prefactor_THz": 110.0, "log10_of_the_rate_per_second": {"r²SCAN": 3.6, "HSE06": 3.2, "DD-PBE0": 3.0, "HISS": 0.9, "HSE06, relaxed": 3.4}, "range_in_decades": 2.7, "H's_rate_over_D's": 2.1}, "400 °C": {"prefactor_THz": 75.0, "log10_of_the_rate_per_second": {"r²SCAN": 5.7, "HSE06": 5.5, "DD-PBE0": 5.3, "HISS": 3.7, "HSE06, relaxed": 5.6}, "range_in_decades": 2.1, "H's_rate_over_D's": 1.7}}}, {"hop": "from H on metal to a hydroxyl", "saddles_on_the_way": 1, "H_moves_Å": [2.73], "film's_change": {"furthest_move": "In by 0.85 Å", "move_over_0.5_Å": "1 In", "bonds_broken": "1 In–O", "bonds_made": "1 In–O"}, "saddle": {"its_unstable_mode_moves_most": "H", "hydrogen": [{"nearest_O_Å": 1.569, "its_metals": "In at 1.81 Å (4 O)", "Bader_charge_e": -0.1}], "atoms_within_3.5_Å_of_the_moving_H_xyz": "H 0.00 0.00 0.00; O -0.92 -0.91 0.89; In 0.33 1.67 0.63; In -1.17 0.59 -2.16; O 1.58 -1.86 -1.05; O 1.17 0.44 2.40; In -0.77 -2.55 -0.49; In 2.40 0.07 -1.35; O -2.69 0.58 -0.62; In 0.28 -1.62 2.46; O -0.80 -1.46 -2.51; O -0.77 2.59 -1.59; O -1.43 2.55 1.21; O 3.27 -0.05 0.65; In -3.15 -0.94 0.76", "imaginary_wavenumber_cm⁻¹": 1118}, "end": {"hydrogen_is": "a hydroxyl", "hydrogen": [{"nearest_O_Å": 0.979, "next_O_Å": 2.03, "between_those_O_Å": 3.0, "nearest_O's_metals": "In at 2.15 Å (5 O), In at 2.30 Å (5 O), In at 2.34 Å (6 O)", "Bader_charge_e": 0.6}], "trapped_electrons": {"of_the_highest_filled_level": "In with 4 O has 23% (and gains 0.77 e), In with 5 O has 11% (and gains 0.32 e)", "closest_of_those_metals": "In–In at 2.90 Å, against 3.62 in the perfect film"}}, "end_over_the_start_eV": {"r²SCAN": -0.28, "HSE06": -0.38, "DD-PBE0": -0.37, "HISS": -0.23, "HSE06, relaxed": -0.39}, "barrier_eV": {"r²SCAN": 1.19, "HSE06": 1.25, "DD-PBE0": 1.27, "HISS": 1.47, "HSE06, relaxed": 1.23}, "barrier's_range_across_methods": {"eV": 0.28, "percent_of_their_mean": 22}, "zero-point_change_eV": -0.06, "rates": {"100 °C": {"prefactor_THz": 450.0, "log10_of_the_rate_per_second": {"r²SCAN": -1.4, "HSE06": -2.2, "DD-PBE0": -2.4, "HISS": -5.2, "HSE06, relaxed": -2.0}, "range_in_decades": 3.8, "H's_rate_over_D's": 2.6}, "250 °C": {"prefactor_THz": 220.0, "log10_of_the_rate_per_second": {"r²SCAN": 2.9, "HSE06": 2.3, "DD-PBE0": 2.2, "HISS": 0.2, "HSE06, relaxed": 2.5}, "range_in_decades": 2.7, "H's_rate_over_D's": 1.8}, "400 °C": {"prefactor_THz": 170.0, "log10_of_the_rate_per_second": {"r²SCAN": 5.3, "HSE06": 4.9, "DD-PBE0": 4.8, "HISS": 3.2, "HSE06, relaxed": 5.0}, "range_in_decades": 2.1, "H's_rate_over_D's": 1.6}}}, {"hop": "H moves among the metals", "saddles_on_the_way": 1, "H_moves_Å": [4.49], "film's_change": {"furthest_move": "In by 0.84 Å", "move_over_0.5_Å": "1 In", "bonds_broken": "1 In–O", "bonds_made": "1 In–O"}, "saddle": {"its_unstable_mode_moves_most": "H", "hydrogen": [{"nearest_O_Å": 1.785, "its_metals": "In at 1.70 Å (4 O)", "Bader_charge_e": -0.16}], "atoms_within_3.5_Å_of_the_moving_H_xyz": "H 0.00 0.00 0.00; In -1.24 -1.14 0.22; O 0.50 1.46 -0.90; O 2.38 -0.05 0.70; O 0.61 -2.13 1.40; O -2.57 0.34 -0.64; In 1.88 2.10 0.57; In -1.06 2.72 -0.45; W 2.29 -1.81 0.59; O 1.95 -2.03 -1.16; O -1.60 -3.03 -0.64; O -2.66 -1.20 1.92", "imaginary_wavenumber_cm⁻¹": 313}, "end": {"hydrogen_is": "H on metal", "hydrogen": [{"nearest_O_Å": 2.56, "its_metals": "In at 1.84 Å (4 O), In at 2.18 Å (5 O)", "Bader_charge_e": -0.42}]}, "end_over_the_start_eV": {"r²SCAN": 1.77, "HSE06": 1.88, "DD-PBE0": 1.9, "HISS": 2.09}, "barrier_eV": {"r²SCAN": 2.43, "HSE06": 2.5, "DD-PBE0": 2.52, "HISS": 2.72, "HSE06, relaxed": 2.45}, "barrier's_range_across_methods": {"eV": 0.29, "percent_of_their_mean": 11}, "zero-point_change_eV": -0.06, "rates": {"100 °C": {"prefactor_THz": 230.0, "log10_of_the_rate_per_second": {"r²SCAN": -18.5, "HSE06": -19.4, "DD-PBE0": -19.7, "HISS": -22.4, "HSE06, relaxed": -18.8}, "range_in_decades": 3.9, "H's_rate_over_D's": 1.3}, "250 °C": {"prefactor_THz": 210.0, "log10_of_the_rate_per_second": {"r²SCAN": -9.1, "HSE06": -9.8, "DD-PBE0": -9.9, "HISS": -11.9, "HSE06, relaxed": -9.3}, "range_in_decades": 2.8, "H's_rate_over_D's": 1.3}, "400 °C": {"prefactor_THz": 200.0, "log10_of_the_rate_per_second": {"r²SCAN": -3.9, "HSE06": -4.4, "DD-PBE0": -4.5, "HISS": -6.0, "HSE06, relaxed": -4.0}, "range_in_decades": 2.2, "H's_rate_over_D's": 1.3}}, "notes": ["At the end, relaxing in HSE06 led to another structure, with a move of 0.6 Å, so that has no value."]}]}], "note_on_the_runs": "A run of rough relaxations has up to four, with the time of all and the steps of the longest.", "run_times": ["rough r²SCAN relaxations of a search, in our DFT code, 9 runs (165 atoms): 562 to 1,628 s each on 4 vCPUs (AMD EPYC, Intel Xeon).", "rough r²SCAN bands, with their saddles and descents, in our DFT code, 24 runs (165 atoms): 229 to 9,952 s each on 4 vCPUs (AMD EPYC, Intel Xeon).", "r²SCAN saddle search and single point, in our DFT code, 3 runs (165 atoms): 309 to 343 s each on 8 vCPUs (AMD EPYC).", "single points in HSE06, DD-PBE0, HISS, with the search for lower states, in our DFT code, 6 runs (165 atoms): 44 to 54 s each on one H100.", "HSE06 saddle search and single point, in our DFT code, 3 runs (165 atoms): 38 to 39 s each on one H100.", "r²SCAN relaxation and single point, in our DFT code, 3 runs (165 atoms): 426 to 441 s each on 8 vCPUs (AMD EPYC, AMD EPYC 9755).", "HSE06 relaxation and single point, in our DFT code, 3 runs (165 atoms): 24 to 29 s each on one H100.", "the whole cell's rough r²SCAN force constants, by finite differences, in our DFT code, 4 runs (165 atoms): 168 to 180 s each on one H100."]}